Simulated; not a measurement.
{"formula": "Lu5Tc2O12", "space_group": "C2/m", "property": "a calculation that gave no result", "of": {"calculation": "magnetocrystalline anisotropy", "settings": {"functional": "r2SCAN", "self-consistent": false}}, "method": {"name": "magnetocrystalline anisotropy, for the crystal as relaxed in r²SCAN", "program": "dft"}, "notes": ["The remaining notes are on the crystal's structure and ground state.", "r²SCAN can choose the wrong magnetic order, or give one to a crystal that really has none."], "caution": "The crystal's structure or ground state is in some doubt; see the notes after the results.", "structure": {"cell": {"a": 12.114, "b": 5.598, "c": 7.311, "beta": 107.83}, "sites": [["Lu", "2a", 0, 0, 0], ["Lu", "4i", 0.3026, 0, 0.1403], ["Lu", "4i", 0.314, 0, 0.6766], ["Tc", "4h", 0, 0.2195, 0.5], ["O", "4i", 0.0025, 0, 0.2954], ["O", "4i", 0.4992, 0, 0.3176], ["O", "8j", 0.1529, 0.252, 0.072], ["O", "8j", 0.1668, 0.2539, 0.5867]], "relaxed_in": "r²SCAN", "starting_structure": "a guess, made by putting other elements into another crystal's structure, and relaxing or resizing it with learned potentials"}, "ground_state": {"method": "r²SCAN", "program": "dft", "energy_above_hull_meV_per_atom": 0, "magnetic_order": "ferrimagnetic"}, "notes_on_the_results": {"notes": ["The anisotropy is not settled, since second variation couldn't be solved, and self-consistent runs alone aren't made for an order of so low a symmetry. The finest k-mesh has 75 points, with a smearing of 0.05 eV.", "The remaining notes are on the crystal's structure and ground state.", "In its magnetic order, a distortion shifts atoms by up to 0.04 Å, which is averaged out in the structure that is given.", "Without a U, the gap in r²SCAN of a compound with moments on an open d shell can be several times too narrow."]}, "run_times": {"this_calculation": ["r²SCAN single point with force-theorem magnetic anisotropy, stopped by an error (19 atoms, 75 k-points, spin-polarised): 2.2 min on 16 vCPUs (Intel Xeon).", "r²SCAN single point (19 atoms, 75 k-points, spin-polarised): 47 s on 16 vCPUs (Intel Xeon).", "pymatgen, Ewald sums of magnetic dipoles: 1 s on 4 vCPUs (AMD EPYC).", "Together these used 48 vCPU-minutes."]}}